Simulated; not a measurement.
{"subject": "Diffusion of O along the Σ3 (111)[1-10] symmetric tilt boundary of Rh (fcc)", "series": ["Solutes and the host's own atoms diffusing along the Σ3 (111)[1-10] symmetric tilt boundary of Rh (fcc), in which the moving element changes", "Diffusion of O along grain boundaries of Rh (fcc), in which the boundary changes", "Diffusion of O along the Σ3 (111)[1-10] symmetric tilt boundary of metals, in which the host changes"], "method": "Plane-wave PAW r²SCAN, at a cutoff of 540 eV, with no spin–orbit coupling, zero-point energy, tunnelling or entropy. The periodic cell has 144 sites and one defect, 9.3 Å from its images. Its size is fixed, as are the atoms at its second boundary, 13.2 Å away. The perfect crystal's cell has 108 sites, and meshes that are about as dense. A learned potential proposed the defect's forms and the hops between them, some of several atoms at once, within about 4.5 Å of the boundary. An optimiser of ours then relaxed on r²SCAN's forces the forms that might be lowest, and the forms and saddles of the lowest routes, aiming at 0.03 eV/Å, on 6 k-points and with a Gaussian smearing of 0.25 eV. Those runs had no spin. Hops in which atoms pass from site to site in a ring round the cell were left out. Each relaxed hop was traced from end to end, in steps that move no atom by more than about 1 Å, so a short one may have no points but its ends and its top. No frequencies were calculated. Each energy is a single point on 30 k-points, with a search for lower electronic states, extrapolated from a smearing of 0.15 eV. There the program solves a few k-points and interpolates to the rest, and the search's trials take a coarser mesh. The other methods are such single points on r²SCAN's deciding structures, on 30 k-points, scaled to their own volume of Rh: PBEsol (510 eV, lengths × 0.9943) and RPBE (510 eV, lengths × 1.0142). Lengths, charges and moments are r²SCAN's. A route is a chain of hops that carries O on without end, at least partly along the named direction, and its migration barrier is its highest point over that defect's lowest form. Each activation energy counts from the lowest state in its own cell, so where the boundary binds the mover it can have a higher one than the crystal and still carry more. An activation energy adds the cost of forming that defect from the lowest state of O in the same cell, with the host's atoms taken from or given to the perfect crystal. O was made to travel only as an interstitial.", "known_errors": "In random cases without a gap, a second search, twice as hard and on another potential, changed the easiest direction's value by 0.03 eV on average (2% of the mean value), and by over 0.1 eV in 4 of 32, and the other direction's by 0.02 eV on average (1% of the mean value), and by over 0.1 eV in 3 of 32. In tests, mostly of metals' grain boundaries, a new search in a cell of about twice the area changed the easiest direction's value by 0.15 eV on average (8% of the mean value), and by over 0.1 eV in 7 of 12, and the other direction's by 0.13 eV on average (6% of the mean value), and by over 0.1 eV in 3 of 11. One ordered boundary or interface at 0 K isn't a real one, which is more disordered and has many routes.", "lab_check": "This sort missed its lab check, of activation energies in metals. Differences between guests in one metal were off by 0.41 eV, or 148% of their measured size. Differences between metals' self-diffusion were off by 0.50 eV, or 54% of their measured size. Most guests' measurements are of the triple product, which includes segregation, and were compared with the route's top over the guest in the perfect crystal. The median of three of our higher-energy boundaries stood for a polycrystal. Each was taken in its easiest direction, though a real polycrystal needs the harder ones too.", "clean_boundary": {"method": "r²SCAN", "crystal": "fcc", "sigma": 3, "disorientation_deg": 60.0, "energy_J_m2": 0.133, "excess_volume_A": 0.0, "work_of_separation_J_m2": 4.39, "roomiest_hole_radius_A": 1.9, "roomiest_hole_radius_in_the_bulk_A": 1.9, "repeat_in_coincidence_cells": 1, "found_by": "A search of 3,485 trials on interatomic potentials, ranked by the learned PET-MAD, varied the grains' slide, the boundary's number of atoms and its repeat, at the crystal's composition. r²SCAN relaxed the lowest candidates, and this is the lowest of those that ended soundly, or the simplest that ties with it."}, "in_the_perfect_crystal": [{"defect": "O on a site", "searched": {"PET-MAD": {"starts": 5, "forms": 1}, "r²SCAN": {"forms": 1}}, "forms": [{"form": "A", "O": {"neighbours_A": {"Rh": [1.97, 1.97, 1.97]}, "next_atom_beyond_those_A": 2.9, "Voronoi_volume_A3": 12.9, "from_the_nearest_Rh_site_A": 1.05, "Bader_charge_e": -0.8}, "over_the_lowest_form_eV": {"r²SCAN": 0.0}}], "lowest_form_over_the_lowest_state_of_O_here_eV": {"r²SCAN": 0.28, "PBEsol": 0.25, "RPBE": 0.17}}, {"defect": "O as an interstitial", "searched": {"PET-MAD": {"starts": 23, "forms": 2, "paths": 8}, "r²SCAN": {"forms": 2, "paths": 1}}, "forms": [{"form": "A", "O": {"neighbours_A": {"Rh": [1.91, 1.91, 1.91, 1.91]}, "next_atom_beyond_those_A": 3.17, "Voronoi_volume_A3": 10.2, "Bader_charge_e": -0.87}, "over_the_lowest_form_eV": {"r²SCAN": 0.0}}, {"form": "B", "O": {"neighbours_A": {"Rh": [2.05, 2.05, 2.05, 2.05, 2.05, 2.05]}, "next_atom_beyond_those_A": 3.33, "Voronoi_volume_A3": 8.6, "Bader_charge_e": -0.92}, "over_the_lowest_form_eV": {"r²SCAN": 0.99}}], "lowest_form_over_the_lowest_state_of_O_here_eV": {"r²SCAN": 0.0, "PBEsol": 0.0, "RPBE": 0.0}, "main_hops": [{"hop": 1, "between_forms": ["A", "B"], "atoms_that_move_A": [["O", 1.64]], "O_at_the_top": {"neighbours_A": {"Rh": [1.88, 1.88, 1.88]}, "next_atom_beyond_those_A": 2.52, "Voronoi_volume_A3": 9.6, "Bader_charge_e": -0.89}, "top_over_its_two_ends_eV": {"r²SCAN": [1.53, 0.53]}, "top_over_the_lowest_form_eV": {"r²SCAN": 1.53}}], "lowest_route_in_any_direction": {"hops_in_a_repeat": 2, "repeat_A": 2.69, "highest_hop": 1, "migration_barrier_eV": {"r²SCAN": 1.53, "PBEsol": 1.48, "RPBE": 1.33}}}], "at_the_boundary": [{"defect": "O on a site", "searched": {"PET-MAD": {"starts": 17, "forms": 6}, "r²SCAN": {"forms": 4}}, "forms": [{"form": "A", "O": {"height_A": 0.34, "neighbours_A": {"Rh": [1.98, 1.98, 1.99]}, "next_atom_beyond_those_A": 2.67, "Voronoi_volume_A3": 12.9, "from_the_nearest_Rh_site_A": 1.0, "Bader_charge_e": -0.81}, "over_the_lowest_form_eV": {"r²SCAN": 0.0}}, {"form": "B", "O": {"height_A": 4.74, "neighbours_A": {"Rh": [1.97, 1.97, 1.97]}, "next_atom_beyond_those_A": 2.89, "Voronoi_volume_A3": 12.9, "from_the_nearest_Rh_site_A": 1.05, "Bader_charge_e": -0.8}, "over_the_lowest_form_eV": {"r²SCAN": 0.08}}], "lowest_form_over_the_lowest_state_of_O_here_eV": {"r²SCAN": 0.25, "PBEsol": 0.21, "RPBE": 0.13}}, {"defect": "O as an interstitial", "searched": {"PET-MAD": {"starts": 44, "forms": 6, "paths": 43}, "r²SCAN": {"forms": 4, "paths": 1, "further_tops_looked_at": 4}}, "forms": [{"form": "A", "O": {"height_A": 1.63, "neighbours_A": {"Rh": [1.91, 1.91, 1.91, 1.92]}, "next_atom_beyond_those_A": 3.15, "Voronoi_volume_A3": 10.3, "Bader_charge_e": -0.87}, "over_the_lowest_form_eV": {"r²SCAN": 0.0}}, {"form": "B", "O": {"height_A": 3.79, "neighbours_A": {"Rh": [1.91, 1.91, 1.91, 1.91]}, "next_atom_beyond_those_A": 3.14, "Voronoi_volume_A3": 10.2, "Bader_charge_e": -0.87}, "over_the_lowest_form_eV": {"r²SCAN": 0.02}}, {"form": "C", "O": {"height_A": 2.76, "neighbours_A": {"Rh": [1.91, 1.91, 1.91, 1.91]}, "next_atom_beyond_those_A": 3.15, "Voronoi_volume_A3": 10.2, "Bader_charge_e": -0.87}, "over_the_lowest_form_eV": {"r²SCAN": 0.04}}, {"form": "D", "O": {"height_A": 0.97, "neighbours_A": {"Rh": [2.01, 2.02, 2.02, 2.11, 2.11, 2.12]}, "next_atom_beyond_those_A": 3.27, "Voronoi_volume_A3": 8.8, "Bader_charge_e": -0.94}, "over_the_lowest_form_eV": {"r²SCAN": 0.72}}], "lowest_form_over_the_lowest_state_of_O_here_eV": {"r²SCAN": 0.0, "PBEsol": 0.0, "RPBE": 0.0}, "main_hops": [{"hop": 1, "between_forms": ["A", "D"], "atoms_that_move_A": [["O", 1.68]], "O_at_the_top": {"height_A": 1.36, "neighbours_A": {"Rh": [1.88, 1.88, 1.89]}, "next_atom_beyond_those_A": 2.51, "Voronoi_volume_A3": 9.7, "Bader_charge_e": -0.89}, "top_over_its_two_ends_eV": {"r²SCAN": [1.42, 0.7]}, "top_over_the_lowest_form_eV": {"r²SCAN": 1.42}}], "lowest_route_along_[1-10]": {"hops_in_a_repeat": 2, "repeat_A": {"[1-10]": 1.34, "[11-2]": 2.33}, "highest_hop": 1, "migration_barrier_eV": {"r²SCAN": 1.42, "PBEsol": 1.38, "RPBE": 1.24}}, "lowest_route_along_[11-2]": {"hops_in_a_repeat": 2, "repeat_A": {"[1-10]": 1.34, "[11-2]": 2.33}, "highest_hop": 1, "migration_barrier_eV": {"r²SCAN": 1.42, "PBEsol": 1.38, "RPBE": 1.24}}}], "result": {"in the perfect crystal": {"carried_in_r²SCAN_by": "O as an interstitial", "activation_energy_eV": {"r²SCAN": 1.53, "PBEsol": 1.48, "RPBE": 1.33}}, "along [1-10]": {"carried_in_r²SCAN_by": "O as an interstitial", "activation_energy_eV": {"r²SCAN": 1.42, "PBEsol": 1.38, "RPBE": 1.24}}, "along [11-2]": {"carried_in_r²SCAN_by": "O as an interstitial", "activation_energy_eV": {"r²SCAN": 1.42, "PBEsol": 1.38, "RPBE": 1.24}}, "segregation_energy_eV_negative_if_bound": {"r²SCAN": -0.04, "PBEsol": -0.03, "RPBE": -0.03}, "easiest_top_over_the_lowest_state_in_the_perfect_crystal_eV": {"r²SCAN": 1.39, "PBEsol": 1.35, "RPBE": 1.22}, "easiest_direction_less_the_perfect_crystal_eV": {"r²SCAN": -0.11, "PBEsol": -0.1, "RPBE": -0.09}, "agreement": "The methods agree on the sign. In r²SCAN, PBEsol and RPBE the activation energy is lower along the boundary. They span 0.02 eV, or 18% of the largest.", "with_the_segregation_energy_counted": {"about": "That difference plus the segregation energy is the change in the activation energy of the flux of O, while it's dilute and in equilibrium with the perfect crystal. A strongly bound one soon fills its sites, and then gains less.", "easiest_direction_less_the_perfect_crystal_eV": {"r²SCAN": -0.14, "PBEsol": -0.14, "RPBE": -0.12}, "agreement": "The methods agree on the sign. In r²SCAN, PBEsol and RPBE that flux has a lower activation energy along the boundary. They span 0.02 eV, or 14% of the largest."}, "log10_rates": {"about": "The common logarithm of (kT/h) exp(−E/kT), per second, with that activation energy as E. The prefactor is assumed, and entropies and correlation are left out, so it may be off by a few powers of ten.", "at_100_C": {"easiest direction": {"r²SCAN": -6.3, "PBEsol": -5.7, "RPBE": -3.9, "spread": 2.4}, "perfect crystal": {"r²SCAN": -7.8, "PBEsol": -7.1, "RPBE": -5.1, "spread": 2.7}}, "at_400_C": {"easiest direction": {"r²SCAN": 2.5, "PBEsol": 2.8, "RPBE": 3.9, "spread": 1.4}, "perfect crystal": {"r²SCAN": 1.7, "PBEsol": 2.1, "RPBE": 3.2, "spread": 1.5}}}}, "structures": {"of": "O as an interstitial, at the boundary, relaxed in r²SCAN", "cell_A": [[8.0623, 4.6548, 0.0], [-8.0623, 4.6548, 0.0], [0.0, 0.0, 26.3366]], "boundary_at_z_A": 13.17, "symbols": "Rh Rh Rh Rh Rh Rh Rh Rh Rh Rh Rh Rh Rh Rh Rh Rh Rh Rh Rh Rh Rh Rh Rh Rh Rh Rh Rh Rh Rh Rh Rh Rh Rh Rh Rh Rh Rh Rh Rh Rh Rh Rh Rh Rh Rh Rh Rh Rh Rh Rh Rh Rh Rh Rh Rh Rh Rh Rh Rh Rh Rh Rh Rh Rh Rh Rh Rh Rh Rh Rh Rh Rh Rh Rh Rh Rh Rh Rh Rh Rh Rh Rh Rh Rh Rh Rh Rh Rh Rh Rh Rh Rh Rh Rh Rh Rh Rh Rh Rh Rh Rh Rh Rh Rh Rh Rh Rh Rh Rh Rh Rh Rh Rh Rh Rh Rh Rh Rh Rh Rh Rh Rh Rh Rh Rh Rh Rh Rh Rh Rh Rh Rh Rh Rh Rh Rh Rh Rh Rh Rh Rh Rh Rh Rh O", "lowest_form_A": [[-3.36, 5.82, 0.0], [-2.02, 3.49, 0.0], [-0.67, 5.82, 0.0], [0.67, 8.15, 0.0], [0.67, 3.49, 0.0], [2.02, 5.82, 0.0], [3.36, 8.15, 0.0], [2.02, 1.16, 0.0], [3.36, 3.49, 0.0], [4.7, 5.82, 0.0], [6.05, 3.49, 0.0], [7.39, 5.82, 0.0], [-4.7, 5.04, 2.19], [-2.02, 6.59, 4.38], [-3.36, 5.82, 6.56], [-4.71, 5.04, 8.75], [-1.97, 6.6, 10.96], [-3.36, 5.82, 13.19], [-2.02, 6.59, 15.39], [-4.7, 5.04, 17.59], [-3.36, 5.82, 19.77], [-2.02, 6.59, 21.96], [-4.7, 5.04, 24.14], [-3.36, 2.71, 2.19], [-0.68, 4.26, 4.38], [-2.03, 3.49, 6.55], [-3.37, 2.72, 8.76], [-0.71, 4.3, 10.96], [-2.03, 3.49, 13.18], [-0.68, 4.27, 15.39], [-3.36, 2.71, 17.58], [-2.02, 3.49, 19.78], [-0.68, 4.27, 21.96], [-3.36, 2.71, 24.14], [-2.02, 5.04, 2.19], [0.67, 6.59, 4.38], [-0.68, 5.82, 6.57], [-2.03, 5.05, 8.76], [0.65, 6.54, 10.96], [-0.68, 5.81, 13.18], [0.67, 6.59, 15.39], [-2.02, 5.04, 17.58], [-0.68, 5.82, 19.77], [0.67, 6.59, 21.96], [-2.02, 5.04, 24.14], [-0.67, 7.37, 2.19], [2.01, 8.92, 4.37], [0.67, 8.14, 6.56], [-0.66, 7.37, 8.76], [2.01, 8.68, 10.88], [0.66, 8.14, 13.19], [2.01, 8.89, 15.45], [-0.68, 7.37, 17.58], [0.67, 8.14, 19.77], [2.01, 8.92, 21.96], [-0.67, 7.37, 24.14], [-0.67, 2.72, 2.19], [2.01, 4.26, 4.37], [0.66, 3.49, 6.56], [-0.71, 2.73, 8.72], [2.01, 4.26, 10.97], [0.66, 3.49, 13.19], [2.01, 4.26, 15.39], [-0.69, 2.72, 17.6], [0.67, 3.49, 19.77], [2.01, 4.26, 21.96], [-0.67, 2.71, 24.14], [0.67, 5.04, 2.19], [3.36, 6.59, 4.38], [2.01, 5.8, 6.56], [0.67, 5.03, 8.76], [3.37, 6.54, 10.96], [2.01, 5.81, 13.18], [3.36, 6.59, 15.39], [0.67, 5.04, 17.58], [2.01, 5.81, 19.78], [3.36, 6.59, 21.96], [0.67, 5.04, 24.14], [2.01, 7.37, 2.19], [4.7, 8.92, 4.37], [3.35, 8.14, 6.56], [2.01, 7.33, 8.72], [4.69, 8.92, 10.97], [3.35, 8.14, 13.19], [4.7, 8.92, 15.39], [2.01, 7.35, 17.6], [3.36, 8.14, 19.77], [4.7, 8.92, 21.96], [2.01, 7.37, 24.14], [0.67, 0.39, 2.19], [3.36, 1.94, 4.37], [2.01, 1.16, 6.57], [0.67, 0.39, 8.75], [3.56, 2.06, 10.88], [2.01, 1.16, 13.46], [3.38, 1.95, 15.45], [0.66, 0.38, 17.59], [2.01, 1.16, 19.78], [3.36, 1.94, 21.96], [0.67, 0.39, 24.14], [2.01, 2.71, 2.19], [4.7, 4.26, 4.38], [3.36, 3.49, 6.56], [2.01, 2.71, 8.75], [4.73, 4.3, 10.96], [3.36, 3.49, 13.19], [4.7, 4.27, 15.39], [2.01, 2.72, 17.59], [3.36, 3.49, 19.77], [4.7, 4.27, 21.96], [2.01, 2.71, 24.14], [3.36, 5.04, 2.19], [6.04, 6.59, 4.38], [4.7, 5.82, 6.57], [3.36, 5.03, 8.76], [5.99, 6.6, 10.96], [4.7, 5.82, 13.18], [6.04, 6.59, 15.39], [3.36, 5.04, 17.58], [4.7, 5.82, 19.77], [6.04, 6.59, 21.96], [3.36, 5.04, 24.14], [4.7, 2.72, 2.19], [7.39, 4.27, 4.37], [6.05, 3.5, 6.56], [4.73, 2.73, 8.72], [7.39, 4.27, 10.97], [6.05, 3.49, 13.18], [7.39, 4.26, 15.39], [4.71, 2.72, 17.6], [6.05, 3.49, 19.78], [7.39, 4.27, 21.96], [4.7, 2.71, 24.14], [6.04, 5.04, 2.19], [8.73, 6.59, 4.37], [7.38, 5.82, 6.56], [6.05, 5.05, 8.76], [8.52, 6.71, 10.88], [7.38, 5.82, 13.19], [8.7, 6.61, 15.45], [6.04, 5.04, 17.58], [7.38, 5.82, 19.77], [8.73, 6.59, 21.96], [6.04, 5.04, 24.14], [2.01, 1.16, 11.54]], "top_of_the_easiest_route_A": [[-3.36, 5.82, 0.0], [-2.02, 3.49, 0.0], [-0.67, 5.82, 0.0], [0.67, 8.15, 0.0], [0.67, 3.49, 0.0], [2.02, 5.82, 0.0], [3.36, 8.15, 0.0], [2.02, 1.16, 0.0], [3.36, 3.49, 0.0], [4.7, 5.82, 0.0], [6.05, 3.49, 0.0], [7.39, 5.82, 0.0], [-4.71, 5.04, 2.19], [-2.02, 6.59, 4.37], [-3.37, 5.81, 6.56], [-4.71, 5.04, 8.73], [-2.04, 6.6, 10.96], [-3.35, 5.82, 13.2], [-2.0, 6.6, 15.4], [-4.68, 5.05, 17.6], [-3.35, 5.82, 19.78], [-2.01, 6.6, 21.97], [-4.7, 5.04, 24.14], [-3.36, 2.71, 2.19], [-0.68, 4.26, 4.37], [-2.04, 3.49, 6.54], [-3.38, 2.71, 8.75], [-0.72, 4.32, 10.96], [-2.02, 3.49, 13.18], [-0.67, 4.27, 15.39], [-3.35, 2.72, 17.58], [-2.01, 3.5, 19.78], [-0.67, 4.27, 21.96], [-3.36, 2.72, 24.15], [-2.02, 5.04, 2.19], [0.66, 6.59, 4.37], [-0.69, 5.81, 6.57], [-2.04, 5.04, 8.75], [0.65, 6.56, 10.95], [-0.68, 5.82, 13.18], [0.68, 6.59, 15.4], [-2.0, 5.05, 17.58], [-0.66, 5.82, 19.77], [0.68, 6.6, 21.96], [-2.01, 5.04, 24.15], [-0.68, 7.37, 2.19], [2.0, 8.92, 4.37], [0.66, 8.13, 6.56], [-0.68, 7.36, 8.76], [2.12, 8.69, 10.81], [0.66, 8.1, 13.23], [2.03, 8.9, 15.45], [-0.66, 7.38, 17.58], [0.68, 8.15, 19.78], [2.02, 8.92, 21.97], [-0.67, 7.37, 24.14], [-0.68, 2.71, 2.19], [2.01, 4.26, 4.36], [0.66, 3.48, 6.55], [-0.73, 2.73, 8.7], [2.02, 4.28, 10.96], [0.66, 3.49, 13.17], [2.02, 4.27, 15.39], [-0.67, 2.73, 17.59], [0.68, 3.5, 19.78], [2.02, 4.27, 21.97], [-0.67, 2.72, 24.14], [0.67, 5.04, 2.19], [3.35, 6.59, 4.37], [2.0, 5.8, 6.54], [0.66, 5.03, 8.75], [3.38, 6.52, 10.96], [2.02, 5.82, 13.18], [3.37, 6.59, 15.39], [0.68, 5.05, 17.58], [2.02, 5.82, 19.78], [3.36, 6.6, 21.96], [0.67, 5.04, 24.15], [2.01, 7.37, 2.19], [4.69, 8.92, 4.36], [3.35, 8.13, 6.55], [2.0, 7.31, 8.7], [4.71, 8.92, 10.96], [3.36, 8.14, 13.17], [4.71, 8.92, 15.39], [2.03, 7.37, 17.59], [3.37, 8.15, 19.78], [4.71, 8.93, 21.97], [2.02, 7.37, 24.14], [0.66, 0.38, 2.19], [3.35, 1.93, 4.37], [2.0, 1.16, 6.56], [0.66, 0.38, 8.76], [3.38, 1.95, 10.95], [2.09, 1.21, 13.47], [3.41, 1.97, 15.46], [0.68, 0.39, 17.6], [2.02, 1.17, 19.78], [3.37, 1.94, 21.97], [0.68, 0.39, 24.15], [2.01, 2.71, 2.19], [4.7, 4.26, 4.37], [3.35, 3.48, 6.56], [2.01, 2.71, 8.73], [4.7, 4.25, 10.96], [3.36, 3.5, 13.2], [4.72, 4.28, 15.4], [2.03, 2.73, 17.6], [3.37, 3.5, 19.78], [4.71, 4.27, 21.97], [2.02, 2.72, 24.14], [3.36, 5.04, 2.19], [6.04, 6.59, 4.37], [4.69, 5.81, 6.57], [3.35, 5.02, 8.75], [6.0, 6.59, 10.95], [4.7, 5.81, 13.18], [6.05, 6.6, 15.4], [3.37, 5.05, 17.58], [4.71, 5.82, 19.77], [6.05, 6.6, 21.96], [3.36, 5.04, 24.15], [4.7, 2.71, 2.19], [7.38, 4.26, 4.38], [6.03, 3.48, 6.57], [4.69, 2.71, 8.76], [7.33, 4.23, 10.95], [6.04, 3.49, 13.19], [7.4, 4.27, 15.4], [4.74, 2.73, 17.62], [6.06, 3.5, 19.78], [7.4, 4.27, 21.96], [4.71, 2.72, 24.15], [6.04, 5.04, 2.19], [8.72, 6.59, 4.37], [7.37, 5.81, 6.56], [6.04, 5.04, 8.76], [8.58, 6.8, 10.81], [7.34, 5.83, 13.23], [8.73, 6.62, 15.45], [6.06, 5.05, 17.58], [7.4, 5.83, 19.78], [8.74, 6.6, 21.97], [6.05, 5.04, 24.14], [1.31, 0.76, 11.8]]}, "run_times": ["search for forms and paths on the learned potential PET-MAD, 12 runs (108 to 145 atoms): 2 to 339 s each on 8 vCPUs (AMD EPYC, Intel Xeon).", "search for forms and paths on the learned potential PET-MAD (145 atoms): 1,120 s on 16 vCPUs (AMD EPYC).", "r²SCAN relaxations of forms, paths and saddles in the DFT code, 8 runs (144 to 145 atoms): 265 to 1,575 s each on 16 vCPUs (AMD EPYC, Intel Xeon).", "r²SCAN single point, with a search for lower electronic states, in the DFT code, 8 runs (144 to 145 atoms): 64 to 87 s each on one H100.", "PBEsol stresses of the perfect crystal, for its lattice, in the DFT code (1 atoms): 6 s on 16 vCPUs (AMD EPYC).", "PBEsol single point, with a search for lower electronic states, in the DFT code, 5 runs (108 to 145 atoms): 22 to 37 s each on one H100.", "RPBE stresses of the perfect crystal, for its lattice, in the DFT code (1 atoms): 5 s on 16 vCPUs (AMD EPYC).", "RPBE single point, with a search for lower electronic states, in the DFT code, 5 runs (108 to 145 atoms): 24 to 47 s each on one H100.", "r²SCAN single point, with a search for lower electronic states, in the DFT code, in which at least one calculation stopped for want of memory: 127 s on 16 vCPUs (AMD EPYC 9R45).", "PBEsol single point, with a search for lower electronic states, in the DFT code, 4 runs (108 to 144 atoms): 155 to 637 s each on 16 vCPUs (AMD EPYC, Intel Xeon).", "RPBE single point, with a search for lower electronic states, in the DFT code, 4 runs (108 to 144 atoms): 250 to 737 s each on 16 vCPUs (AMD EPYC, AMD EPYC 9755, Intel Xeon).", "r²SCAN relaxations of forms, paths and saddles in the DFT code, 4 runs (108 to 109 atoms): 280 to 502 s each on 8 vCPUs (AMD EPYC, AMD EPYC 9755, Intel Xeon).", "r²SCAN single point, with a search for lower electronic states, in the DFT code, 4 runs (108 to 109 atoms): 495 to 1,091 s each on 16 vCPUs (AMD EPYC, Intel Xeon, Intel Xeon 6975P-C).", "r²SCAN single point, with a search for lower electronic states, in the DFT code (108 atoms): 37 s on one H200."]}